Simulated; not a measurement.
{"material": "Pbcm PbO(100) on R-3c Al₂O₃(0001)", "family": "junctions of semiconductors and insulators", "design": {"substrate": "Al2O3", "film": "PbO", "fit": 1}, "method": "One abrupt interface between two stoichiometric slabs in vacuum, at 0 K, with the film strained to the substrate. Indices are on the axes of each space group's standard setting. Each crystal was relaxed beforehand in r²SCAN+rVV10 in VASP. The learned potential PET-MAD ranked its faces and endings, and with D3 chose the arrangement, and but for magnetic metals and some other magnets set the film's thinning and inner displacements and each slab's far face, which DFT holds as they are. r²SCAN+rVV10 in our DFT code (PAW, 480 eV, dipole correction) relaxed up to 6 Å on each side of the interface, and the same atoms of each slab alone, for up to three pairs of endings. The values are those of the pair with the highest work of separation less the cost of its two cuts, which is the potential's less what the bare slabs gain in DFT. Band edges are those of the unstrained bulk crystals in HSE06, plus any spin–orbit shift from r²SCAN in VASP, lined up by the atoms' potentials in each slab's middle, and followed to the interface along any field there.", "check_against_measurements": {"summary": "The valence offsets were compared with published measurements on 103 pairs, whatever face was measured, and the conduction offsets on 40, many of them derived from measured gaps. They were 0.91 and 0.93 eV off (root mean square). Half of the valence offsets were within 0.38 eV, but 19 missed by over 1 eV, and the worst by 3.9 eV. Sorted afterwards, those with a face that is said to be made neutral by a partly filled plane, or with a warning of a field, did no better than predicting no change, and those with a gap of over 6 eV were about 1.2 eV off. The work and the dipole are unchecked. About a fifth of the library was added after this comparison: most of its magnets, ordered alloys and semimetals, every crystal of over 24 atoms, and those with Pr, Nd or a noble gas.", "properties": {"valence offset": {"bar": "missed, with a mean error in a change of 0.92 eV, against a bar of 0.35 and 1.76 for predicting no change", "least_change_taken_as_resolved": "0.95 eV"}, "conduction offset": {"bar": "missed, with a mean error in a change of 0.70 eV, against a bar of 0.35 and 1.42 for predicting no change", "least_change_taken_as_resolved": "0.95 eV"}}}, "known_limit": "Our DFT code often warns that a k-mesh, which is shifted off Γ, lacks the crystal's symmetry. For 107 bulk crystals with that warning, the HSE06 gaps were within 0.1 eV of VASP's. Its effect on the slabs is untested.", "warnings": ["Nothing tests how far the two crystals would react in time, or whether this interface could be grown. Other faces, endings or oxygen contents can give very different values."], "substrate": {"formula": "Al2O3", "space_group": "R-3c", "lattice_lengths_A": [4.749, 4.749, 12.952], "face": "(0001)", "cells_in_the_ending": 1, "outer_planes_before_relaxing": "Al, O₃ at 0.8 Å, Al at 1.7 Å, Al at 2.2 Å", "on_the_relaxed_bare_face": "each element's outermost atom lies at a depth of 0.0 Å for Al and 0.2 Å for O", "hse06_gap_eV": 8.2, "r2scan_rvv10_gap_without_spin_orbit_coupling_eV": 7.18, "spin_orbit_coupling_included": false, "bare_ionisation_energy_eV": 7.6, "bare_electron_affinity_eV": -0.6}, "film": {"formula": "PbO", "space_group": "Pbcm", "lattice_lengths_A": [5.915, 5.502, 4.724], "face": "(100)", "cells_in_the_ending": 1, "outer_planes_before_relaxing": "Pb₂, O₂ at 0.6 Å, O₂ at 2.2 Å, Pb₂ at 2.7 Å", "on_the_relaxed_bare_face": "each element's outermost atom lies at a depth of 0.0 Å for Pb and 0.6 Å for O", "note": "The lattice lengths are the unstrained crystal's, and the bare levels the strained film's.", "hse06_gap_eV": 2.9, "r2scan_rvv10_gap_without_spin_orbit_coupling_eV": 2.45, "spin_orbit_coupling_included": true, "bare_ionisation_energy_eV": 5.44, "bare_electron_affinity_eV": 2.54}, "fit": "3 cells of PbO(100) on 4 of Al₂O₃(0001), with [001] along [1-210], in 78.1 Å² and 256 atoms; the film is strained by +0.5% and −0.3% in the plane and +0.4% along its normal", "values": {"valence_offset_eV": 0.78, "conduction_offset_eV": -4.52, "work_of_separation_J_per_m2": 0.91, "shortest_distance_across_A": 1.8, "interface_dipole_eV": -1.38, "alignment": "straddling (type I), with the lower conduction edge in PbO and the higher valence edge in PbO"}, "standard_errors": {}, "definitions": {"valence_offset_eV": "The film's valence edge less the substrate's.", "conduction_offset_eV": "The film's conduction edge less the substrate's.", "work_of_separation_J_per_m2": "The energy to part the interface into two relaxed slabs, with the film still strained.", "shortest_distance_across_A": "The shortest distance between an atom of the substrate and one of the film.", "interface_dipole_eV": "How far joining raises the film's levels against the substrate's, from where a common vacuum level puts them."}, "search": ["the learned potential PET-MAD, with D3's dispersion, relaxed 32 placings, and has a work of separation of 0.98 J/m² for this one", "Al₂O₃ ends, before relaxing and in one cell of its face, in Al, O₃ at 0.8 Å, Al at 1.7 Å, Al at 2.2 Å", "PbO ends, before relaxing and in one cell of its face, in Pb₂, O₂ at 0.6 Å, O₂ at 2.2 Å, Pb₂ at 2.7 Å"], "other_endings": [], "bonding": "shortest distance across 1.80 Å (O–Al, the film's atom first); contacts within 1.17 times their covalent radii and 0.7 Å of both atoms' shortest: O–Al 2.6 per nm² at 1.80–1.81 Å, Pb–Al 2.6 per nm² at 2.95–2.97 Å", "structure": {"cell_A": [[4.749, 0.0, 0.0], [0.0, 16.451, 0.0], [0.0, 0.0, 51.84]], "symbols": "Al O O O Al Al O O O Al Al O O O Al Al O O O Al Al O O O Al Al O O O Al Al O O O Al Al O O O Al Al O O O Al Al O O O Al Al O O O Al Al O O O Al Al O O O Al Al O O O Al Al O O O Al Al O O O Al Al O O O Al Al O O O Al Al O O O Al Al O O O Al Al O O O Al Al O O O Al Al O O O Al Al O O O Al Al O O O Al Al O O O Al Al O O O Al Al O O O Al Al O O O Al Al O O O Al Al O O O Al Al O O O Al Pb Pb O O O O Pb Pb Pb Pb O O O O Pb Pb Pb Pb O O O O Pb Pb Pb Pb O O O O Pb Pb Pb Pb O O O O Pb Pb Pb Pb O O O O Pb Pb Pb Pb O O O O Pb Pb Pb Pb O O O O Pb Pb Pb Pb O O O O Pb Pb Pb Pb O O O O Pb Pb Pb Pb O O O O Pb Pb Pb Pb O O O O Pb Pb", "substrate_atoms": 160, "positions_from_the_learned_potential_A": [[0.0, 2.74, 6.57], [0.8, 1.27, 6.76], [0.87, 4.17, 6.76], [3.07, 2.78, 6.76], [2.37, 1.37, 7.64], [2.37, 4.11, 7.91], [1.64, 0.09, 8.91], [3.85, 1.37, 8.91], [1.63, 2.65, 8.91], [0.0, 2.74, 9.78], [2.37, 1.37, 10.24], [0.73, 4.0, 11.08], [3.29, 2.74, 11.08], [0.73, 1.48, 11.08], [2.37, 4.11, 11.92], [0.0, 2.74, 12.4], [1.65, 2.85, 13.24], [3.83, 4.11, 13.24], [4.02, 1.26, 13.24], [2.37, 1.37, 14.08], [0.0, 0.0, 14.56], [3.1, 2.63, 15.4], [0.92, 1.37, 15.4], [3.1, 0.11, 15.4], [4.75, 2.74, 16.24], [2.37, 1.37, 16.72], [4.02, 1.48, 17.56], [1.45, 2.74, 17.56], [4.02, 4.0, 17.56], [2.37, 4.11, 18.4], [4.75, 2.73, 18.87], [0.74, 1.28, 19.74], [0.9, 4.11, 19.73], [3.11, 2.83, 19.74], [2.38, 1.33, 20.73], [0.01, 16.42, 21.01], [1.59, 0.06, 21.89], [3.89, 1.3, 21.9], [1.68, 2.69, 21.88], [4.75, 2.75, 22.11], [2.38, 6.86, 6.57], [3.18, 5.38, 6.76], [3.25, 8.29, 6.76], [0.7, 6.89, 6.76], [0.0, 5.48, 7.64], [0.0, 8.23, 7.91], [4.01, 4.2, 8.91], [1.48, 5.48, 8.91], [4.01, 6.76, 8.91], [2.37, 6.85, 9.78], [4.75, 5.48, 10.24], [3.1, 8.11, 11.08], [0.92, 6.85, 11.08], [3.1, 5.6, 11.08], [4.75, 8.23, 11.92], [2.37, 6.85, 12.4], [4.02, 6.97, 13.24], [1.45, 8.23, 13.24], [1.65, 5.37, 13.24], [4.75, 5.48, 14.08], [2.37, 4.11, 14.56], [0.73, 6.74, 15.4], [3.29, 5.48, 15.4], [0.73, 4.22, 15.4], [2.37, 6.85, 16.24], [0.0, 5.48, 16.72], [1.65, 5.6, 17.56], [3.83, 6.85, 17.56], [1.65, 8.11, 17.56], [0.0, 8.24, 18.41], [2.37, 6.87, 18.87], [3.11, 5.39, 19.72], [3.27, 8.24, 19.74], [0.74, 6.95, 19.74], [4.74, 5.5, 20.72], [2.37, 4.1, 20.98], [3.94, 4.22, 21.86], [1.49, 5.41, 21.86], [4.05, 6.84, 21.87], [2.37, 6.86, 22.12], [0.0, 10.97, 6.57], [0.8, 9.49, 6.76], [0.87, 12.4, 6.76], [3.07, 11.01, 6.76], [2.37, 9.6, 7.64], [2.37, 12.34, 7.91], [1.64, 8.31, 8.91], [3.85, 9.6, 8.91], [1.63, 10.88, 8.91], [0.0, 10.97, 9.78], [2.37, 9.6, 10.24], [0.73, 12.23, 11.08], [3.29, 10.97, 11.08], [0.73, 9.71, 11.08], [2.37, 12.34, 11.92], [0.0, 10.97, 12.4], [1.65, 11.08, 13.24], [3.83, 12.34, 13.24], [4.02, 9.49, 13.24], [2.37, 9.6, 14.08], [0.0, 8.23, 14.56], [3.1, 10.86, 15.4], [0.92, 9.6, 15.4], [3.1, 8.34, 15.4], [4.75, 10.97, 16.24], [2.37, 9.6, 16.72], [4.02, 9.71, 17.56], [1.45, 10.97, 17.56], [4.02, 12.23, 17.56], [2.37, 12.34, 18.41], [0.0, 10.98, 18.9], [0.75, 9.5, 19.73], [0.91, 12.35, 19.72], [3.1, 11.07, 19.72], [2.38, 9.63, 20.75], [4.75, 8.27, 20.99], [1.57, 8.34, 21.91], [3.89, 9.58, 21.87], [1.66, 10.95, 21.89], [4.75, 11.0, 22.41], [2.38, 15.08, 6.57], [3.18, 13.61, 6.76], [3.25, 0.06, 6.76], [0.7, 15.12, 6.76], [0.0, 13.71, 7.64], [0.0, 16.45, 7.91], [4.01, 12.43, 8.91], [1.48, 13.71, 8.91], [4.01, 14.99, 8.91], [2.37, 15.08, 9.78], [4.75, 13.71, 10.24], [3.1, 16.34, 11.08], [0.92, 15.08, 11.08], [3.1, 13.82, 11.08], [4.75, 16.45, 11.92], [2.37, 15.08, 12.4], [4.02, 15.19, 13.24], [1.45, 16.45, 13.24], [1.65, 13.6, 13.24], [4.75, 13.71, 14.08], [2.37, 12.34, 14.56], [0.73, 14.97, 15.4], [3.29, 13.71, 15.4], [0.73, 12.45, 15.4], [2.37, 15.08, 16.24], [0.0, 13.71, 16.72], [1.65, 13.82, 17.56], [3.83, 15.08, 17.56], [1.65, 16.34, 17.56], [4.75, 16.44, 18.41], [2.37, 15.07, 18.89], [3.12, 13.61, 19.72], [3.28, 0.0, 19.73], [0.72, 15.17, 19.73], [0.0, 13.69, 20.73], [2.37, 12.35, 20.99], [3.94, 12.44, 21.88], [1.5, 13.66, 21.87], [4.05, 15.04, 21.91], [2.38, 15.05, 22.41], [2.31, 2.97, 45.27], [4.69, 0.35, 45.27], [2.31, 0.78, 44.72], [4.69, 2.54, 44.72], [4.68, 5.28, 43.11], [2.31, 3.53, 43.12], [4.69, 3.09, 42.56], [2.32, 5.72, 42.56], [2.3, 2.99, 39.35], [4.68, 0.38, 39.35], [2.3, 0.81, 38.78], [4.68, 2.55, 38.78], [4.68, 5.3, 37.19], [2.3, 3.55, 37.19], [4.68, 3.12, 36.62], [2.3, 5.73, 36.61], [2.3, 2.99, 33.41], [4.68, 0.38, 33.41], [2.3, 0.81, 32.84], [4.68, 2.55, 32.84], [4.68, 5.3, 31.25], [2.3, 3.55, 31.25], [4.68, 3.12, 30.68], [2.3, 5.73, 30.67], [2.36, 3.23, 27.61], [4.72, 0.6, 27.35], [2.43, 1.11, 26.92], [0.05, 2.85, 26.99], [0.06, 5.65, 25.48], [2.44, 3.94, 25.47], [4.73, 3.53, 24.92], [2.36, 6.07, 24.93], [2.31, 13.94, 45.27], [4.69, 11.32, 45.27], [2.31, 11.75, 44.72], [4.69, 13.51, 44.72], [4.68, 16.25, 43.11], [2.31, 14.5, 43.12], [4.69, 14.06, 42.56], [2.32, 0.23, 42.56], [2.3, 13.96, 39.35], [4.68, 11.35, 39.35], [2.3, 11.78, 38.78], [4.68, 13.52, 38.78], [4.68, 16.27, 37.19], [2.3, 14.52, 37.19], [4.68, 14.09, 36.62], [2.3, 0.25, 36.61], [2.3, 13.96, 33.41], [4.68, 11.35, 33.41], [2.3, 11.78, 32.84], [4.68, 13.52, 32.84], [4.68, 16.27, 31.25], [2.3, 14.52, 31.25], [4.68, 14.09, 30.68], [2.3, 0.25, 30.67], [2.29, 14.33, 27.14], [4.7, 11.75, 27.63], [2.04, 12.13, 26.93], [4.42, 13.77, 26.8], [0.08, 0.13, 25.19], [2.43, 15.07, 24.22], [4.73, 14.41, 24.38], [2.31, 0.91, 24.56], [2.31, 8.46, 45.27], [4.69, 5.83, 45.27], [2.31, 6.27, 44.72], [4.69, 8.02, 44.72], [4.68, 10.76, 43.11], [2.31, 9.01, 43.12], [4.69, 8.58, 42.56], [2.32, 11.2, 42.56], [2.3, 8.47, 39.35], [4.68, 5.86, 39.35], [2.3, 6.3, 38.78], [4.68, 8.04, 38.78], [4.68, 10.78, 37.19], [2.3, 9.04, 37.19], [4.68, 8.61, 36.62], [2.3, 11.21, 36.61], [2.3, 8.47, 33.41], [4.68, 5.86, 33.41], [2.3, 6.3, 32.84], [4.68, 8.04, 32.84], [4.68, 10.78, 31.25], [2.3, 9.04, 31.25], [4.68, 8.61, 30.68], [2.3, 11.21, 30.67], [2.35, 8.97, 27.41], [4.74, 6.35, 27.63], [2.41, 6.73, 27.01], [0.04, 8.51, 26.95], [0.04, 10.92, 24.21], [2.43, 9.39, 25.25], [4.7, 8.67, 24.61], [2.33, 11.52, 24.53]], "relaxed_positions_A": [[0.0, 2.74, 6.57], [0.8, 1.27, 6.76], [0.87, 4.17, 6.76], [3.07, 2.78, 6.76], [2.37, 1.37, 7.64], [2.37, 4.11, 7.91], [1.64, 0.09, 8.91], [3.85, 1.37, 8.91], [1.63, 2.65, 8.91], [0.0, 2.74, 9.78], [2.37, 1.37, 10.24], [0.73, 4.0, 11.08], [3.29, 2.74, 11.08], [0.73, 1.48, 11.08], [2.37, 4.11, 11.92], [0.0, 2.74, 12.4], [1.65, 2.85, 13.24], [3.83, 4.11, 13.24], [4.02, 1.26, 13.24], [2.37, 1.37, 14.08], [0.0, 0.0, 14.56], [3.1, 2.63, 15.4], [0.92, 1.37, 15.4], [3.1, 0.11, 15.4], [4.75, 2.74, 16.24], [2.37, 1.37, 16.72], [4.02, 1.48, 17.56], [1.45, 2.74, 17.56], [4.02, 4.0, 17.56], [2.37, 4.11, 18.4], [4.75, 2.73, 18.86], [0.74, 1.28, 19.75], [0.9, 4.11, 19.74], [3.12, 2.83, 19.74], [2.38, 1.34, 20.73], [0.01, 16.42, 21.0], [1.59, 0.06, 21.89], [3.88, 1.29, 21.91], [1.69, 2.69, 21.89], [4.75, 2.75, 22.05], [2.38, 6.86, 6.57], [3.18, 5.38, 6.76], [3.25, 8.29, 6.76], [0.7, 6.89, 6.76], [0.0, 5.48, 7.64], [0.0, 8.23, 7.91], [4.01, 4.2, 8.91], [1.48, 5.48, 8.91], [4.01, 6.76, 8.91], [2.37, 6.85, 9.78], [4.75, 5.48, 10.24], [3.1, 8.11, 11.08], [0.92, 6.85, 11.08], [3.1, 5.6, 11.08], [4.75, 8.23, 11.92], [2.37, 6.85, 12.4], [4.02, 6.97, 13.24], [1.45, 8.23, 13.24], [1.65, 5.37, 13.24], [4.75, 5.48, 14.08], [2.37, 4.11, 14.56], [0.73, 6.74, 15.4], [3.29, 5.48, 15.4], [0.73, 4.22, 15.4], [2.37, 6.85, 16.24], [0.0, 5.48, 16.72], [1.65, 5.6, 17.56], [3.83, 6.85, 17.56], [1.65, 8.11, 17.56], [0.0, 8.24, 18.4], [2.38, 6.87, 18.86], [3.11, 5.39, 19.73], [3.27, 8.23, 19.74], [0.75, 6.95, 19.74], [4.74, 5.5, 20.72], [2.37, 4.1, 20.98], [3.93, 4.23, 21.87], [1.49, 5.41, 21.87], [4.06, 6.84, 21.88], [2.37, 6.86, 22.05], [0.0, 10.97, 6.57], [0.8, 9.49, 6.76], [0.87, 12.4, 6.76], [3.07, 11.01, 6.76], [2.37, 9.6, 7.64], [2.37, 12.34, 7.91], [1.64, 8.31, 8.91], [3.85, 9.6, 8.91], [1.63, 10.88, 8.91], [0.0, 10.97, 9.78], [2.37, 9.6, 10.24], [0.73, 12.23, 11.08], [3.29, 10.97, 11.08], [0.73, 9.71, 11.08], [2.37, 12.34, 11.92], [0.0, 10.97, 12.4], [1.65, 11.08, 13.24], [3.83, 12.34, 13.24], [4.02, 9.49, 13.24], [2.37, 9.6, 14.08], [0.0, 8.23, 14.56], [3.1, 10.86, 15.4], [0.92, 9.6, 15.4], [3.1, 8.34, 15.4], [4.75, 10.97, 16.24], [2.37, 9.6, 16.72], [4.02, 9.71, 17.56], [1.45, 10.97, 17.56], [4.02, 12.23, 17.56], [2.37, 12.34, 18.4], [-0.0, 10.97, 18.89], [0.75, 9.5, 19.73], [0.91, 12.35, 19.72], [3.1, 11.06, 19.73], [2.38, 9.63, 20.74], [4.75, 8.27, 20.98], [1.56, 8.35, 21.91], [3.89, 9.57, 21.88], [1.67, 10.95, 21.9], [4.75, 11.0, 22.4], [2.38, 15.08, 6.57], [3.18, 13.61, 6.76], [3.25, 0.06, 6.76], [0.7, 15.12, 6.76], [0.0, 13.71, 7.64], [0.0, 16.45, 7.91], [4.01, 12.43, 8.91], [1.48, 13.71, 8.91], [4.01, 14.99, 8.91], [2.37, 15.08, 9.78], [4.75, 13.71, 10.24], [3.1, 16.34, 11.08], [0.92, 15.08, 11.08], [3.1, 13.82, 11.08], [4.75, 16.45, 11.92], [2.37, 15.08, 12.4], [4.02, 15.19, 13.24], [1.45, 16.45, 13.24], [1.65, 13.6, 13.24], [4.75, 13.71, 14.08], [2.37, 12.34, 14.56], [0.73, 14.97, 15.4], [3.29, 13.71, 15.4], [0.73, 12.45, 15.4], [2.37, 15.08, 16.24], [0.0, 13.71, 16.72], [1.65, 13.82, 17.56], [3.83, 15.08, 17.56], [1.65, 16.34, 17.56], [4.75, 16.44, 18.4], [2.37, 15.07, 18.89], [3.12, 13.61, 19.73], [3.28, 0.0, 19.74], [0.72, 15.17, 19.73], [0.0, 13.69, 20.72], [2.38, 12.35, 20.98], [3.94, 12.44, 21.88], [1.5, 13.66, 21.87], [4.05, 15.03, 21.91], [2.38, 15.04, 22.39], [2.36, 3.16, 45.22], [4.74, 0.54, 45.21], [2.37, 0.97, 44.66], [4.74, 2.73, 44.66], [4.73, 5.47, 43.06], [2.36, 3.72, 43.06], [4.74, 3.28, 42.5], [2.37, 5.91, 42.5], [2.35, 3.18, 39.29], [4.73, 0.57, 39.3], [2.36, 1.0, 38.72], [4.73, 2.74, 38.72], [4.73, 5.49, 37.14], [2.35, 3.74, 37.13], [4.73, 3.31, 36.56], [2.36, 5.92, 36.56], [2.35, 3.18, 33.35], [4.73, 0.57, 33.36], [2.36, 1.0, 32.78], [4.73, 2.74, 32.78], [4.73, 5.49, 31.2], [2.35, 3.74, 31.19], [4.73, 3.31, 30.62], [2.36, 5.92, 30.62], [2.34, 3.22, 27.58], [4.7, 0.61, 27.32], [2.43, 1.12, 26.88], [0.05, 2.85, 26.98], [0.07, 5.64, 25.47], [2.44, 3.94, 25.46], [4.69, 3.52, 24.9], [2.32, 6.07, 24.91], [2.36, 14.13, 45.22], [4.74, 11.51, 45.21], [2.37, 11.94, 44.66], [4.74, 13.7, 44.66], [4.73, 16.44, 43.06], [2.36, 14.69, 43.06], [4.74, 14.25, 42.5], [2.37, 0.42, 42.5], [2.35, 14.15, 39.29], [4.73, 11.54, 39.3], [2.36, 11.97, 38.72], [4.73, 13.71, 38.72], [4.73, 16.46, 37.14], [2.35, 14.71, 37.13], [4.73, 14.28, 36.56], [2.36, 0.44, 36.56], [2.35, 14.15, 33.35], [4.73, 11.54, 33.36], [2.36, 11.97, 32.78], [4.73, 13.71, 32.78], [4.73, 16.46, 31.2], [2.35, 14.71, 31.19], [4.73, 14.28, 30.62], [2.36, 0.44, 30.62], [2.22, 14.36, 27.09], [4.61, 11.73, 27.42], [1.96, 12.18, 26.84], [4.34, 13.78, 26.78], [0.09, 0.12, 25.17], [2.42, 15.08, 24.2], [4.71, 14.41, 24.34], [2.26, 0.93, 24.5], [2.36, 8.65, 45.22], [4.74, 6.02, 45.21], [2.37, 6.46, 44.66], [4.74, 8.22, 44.66], [4.73, 10.96, 43.06], [2.36, 9.21, 43.06], [4.74, 8.77, 42.5], [2.37, 11.39, 42.5], [2.35, 8.66, 39.29], [4.73, 6.05, 39.3], [2.36, 6.49, 38.72], [4.73, 8.23, 38.72], [4.73, 10.97, 37.14], [2.35, 9.23, 37.13], [4.73, 8.8, 36.56], [2.36, 11.4, 36.56], [2.35, 8.66, 33.35], [4.73, 6.05, 33.36], [2.36, 6.49, 32.78], [4.73, 8.23, 32.78], [4.73, 10.97, 31.2], [2.35, 9.23, 31.19], [4.73, 8.8, 30.62], [2.36, 11.4, 30.62], [2.32, 8.94, 27.39], [4.72, 6.33, 27.6], [2.42, 6.71, 27.0], [0.05, 8.47, 26.92], [0.05, 10.91, 24.21], [2.45, 9.4, 25.24], [4.64, 8.65, 24.56], [2.32, 11.52, 24.47]], "largest_force_eV_per_A": 0.025}, "run_times": ["structure search with the learned potential PET-MAD and D3 (256 atoms): 492 s on 16 vCPUs (Intel Xeon).", "r²SCAN+rVV10 potentials and edges of a bulk crystal in our DFT code, 2 runs (8 to 10 atoms): 3 to 8 s each on 16 vCPUs (AMD EPYC).", "HSE06 band edges of a bulk crystal in our DFT code, 2 runs (8 to 10 atoms): 5 to 20 s each on 16 vCPUs (AMD EPYC, Intel Xeon).", "r²SCAN+rVV10 relaxation of a slab in our DFT code, 3 runs (96 to 256 atoms): 128 to 1,146 s each on 16 vCPUs (AMD EPYC).", "r²SCAN+rVV10 single point of a slab in our DFT code, 3 runs (96 to 256 atoms): 62 to 382 s each on 16 vCPUs (AMD EPYC, Intel Xeon)."]}